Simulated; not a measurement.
{"material": "Fd-3m HfMo₂(110) on Pnma GdGaO₃(100)", "family": "metals on semiconductors and insulators", "design": {"substrate": "GdGaO3", "film": "HfMo2", "fit": 1}, "method": "One abrupt interface between two stoichiometric slabs in vacuum, at 0 K, with the film strained to the substrate. Indices are on the axes of each space group's standard setting. Each crystal was relaxed beforehand in r²SCAN+rVV10 in VASP. The learned potential PET-MAD ranked its faces and endings, and with D3 chose the arrangement, and but for magnetic metals and some other magnets set the film's thinning and inner displacements and each slab's far face, which DFT holds as they are. r²SCAN+rVV10 in our DFT code (PAW, 480 eV, dipole correction) relaxed up to 6 Å on each side of the interface, and the same atoms of each slab alone, for up to three pairs of endings. The values are those of the pair with the highest work of separation less the cost of its two cuts, which is the potential's less what the bare slabs gain in DFT. Band edges are those of the unstrained bulk crystals in HSE06, plus any spin–orbit shift from r²SCAN in VASP, lined up by the atoms' potentials in each slab's middle, and followed to the interface along any field there.", "check_against_measurements": {"summary": "The barriers were compared with published measurements on 249 pairs, whatever face was measured and with a pair's two barriers related by its measured gap, and were 0.45 eV off for electrons and 0.53 for holes (root mean square), with the largest misses on wide gaps. Their differences between two substrates under one metal beat predicting none, though for electrons only narrowly without the gaps of over 5 eV, but those between two metals on one substrate didn't: they were 0.44 eV off against 0.38, though 70% of those measured at 0.2 eV or more had the right sign. The works were compared with those of 62 pairs, mostly from liquid drops on ceramics or glass and then raised by 28% (the median by which the solid metals' calculated surface energies exceed their liquids' measured surface tensions), and were 0.76 J/m² too high on average, most of all on nitrides, SiC and diamond, and their differences were worse than predicting none (1.04 against 0.54 J/m²). The dipole is unchecked. Where two metals' barriers were calculated to differ by 0.65 eV or more, the measured difference was typically a third of that, so a ranking of metals is the calculation's, and may not hold in real contacts. The 25 electron barriers that were calculated at 0.6 eV or less, with 1.5 eV or more for holes, were 0.5 eV too low on average. About a fifth of the library was added after this comparison: most of its magnets, ordered alloys and semimetals, every crystal of over 24 atoms, and those with Pr, Nd or a noble gas. Eleven electron barriers with those metals, seven of them Cr's, were then 0.77 eV off, or 0.43 without Cr on BN, which was 2.2 eV too low. Three more were stopped unfinished.", "properties": {"electron barrier": {"bar": "missed, with an error in a change of substrate of 0.63 eV, against a bar of 0.40 and 1.31 for predicting no change", "least_change_taken_as_resolved": "0.65 eV"}, "hole barrier": {"bar": "missed, with an error in a change of substrate of 0.80 eV, against a bar of 0.40 and 1.71 for predicting no change", "least_change_taken_as_resolved": "0.8 eV"}}, "failed": {"a barrier's change between two metals on one substrate": "an error of 0.44 eV, against a bar of 0.40 and 0.38 for predicting no change", "work of separation": "an error in a change of 1.04 J/m², against a bar of 0.45 and 0.54 for predicting no change"}}, "known_limit": "Against measurements of liquid metals on crystals with a gap, this method's works of separation did worse than predicting no change. They are those of ideal, clean faces, and can be many times the measured ones, above all on diamond, SiC and nitrides. Where our DFT code holds a lanthanide's 4f shell in the core, it uses pslibrary's PAW files with an added f projector. That projector was set by agreement with VASP, so a repeat in VASP isn't wholly independent.", "warnings": ["The 4f electrons of Gd are held in the core, as for a trivalent atom, by pslibrary's PAW files with an added f projector that was set by agreement with VASP.", "Nothing tests how far the two crystals would react in time, or whether this interface could be grown. Other faces, endings or oxygen contents can give very different values."], "caution": "Some of these results are doubtful; see the notes after them.", "substrate": {"formula": "GdGaO3", "space_group": "Pnma", "lattice_lengths_A": [5.528, 7.578, 5.285], "face": "(100)", "cells_in_the_ending": 1, "outer_planes_before_relaxing": "O₂, GdO at 0.8 Å, Ga₂O at 1.2 Å, Gd at 1.5 Å", "on_the_relaxed_bare_face": "each element's outermost atom lies at a depth of 0.0 Å for O, 0.6 Å for Gd and 1.0 Å for Ga", "hse06_gap_eV": 5.82, "r2scan_rvv10_gap_without_spin_orbit_coupling_eV": 4.77, "spin_orbit_coupling_included": true, "bare_ionisation_energy_eV": 7.8, "bare_electron_affinity_eV": 1.98}, "film": {"formula": "HfMo2", "space_group": "Fd-3m", "lattice_lengths_A": [7.535, 7.535, 7.535], "face": "(110)", "cells_in_the_ending": 1, "outer_planes_before_relaxing": "Hf₂Mo₂, Mo₂ at 1.3 Å, Hf₂Mo₂ at 2.7 Å", "on_the_relaxed_bare_face": "each element's outermost atom lies at a depth of 0.0 Å for Mo and 0.1 Å for Hf", "note": "The lattice lengths are the unstrained crystal's, and the bare levels the strained film's.", "bare_work_function_eV": 4.11}, "fit": "1 cell of HfMo₂(110) on 1 of GdGaO₃(100), with [1-10] along [001], in 40.1 Å² and 100 atoms; the film is strained by +0.6% and −0.8% in the plane and +0.0% along its normal", "values": {"electron_barrier_eV": 2.31, "hole_barrier_eV": 3.51, "work_of_separation_J_per_m2": 3.08, "shortest_distance_across_A": 2.06, "interface_dipole_eV": -0.18}, "standard_errors": {}, "definitions": {"electron_barrier_eV": "The substrate's conduction edge less the Fermi level.", "hole_barrier_eV": "The Fermi level less the substrate's valence edge.", "work_of_separation_J_per_m2": "The energy to part the interface into two relaxed slabs, with the film still strained.", "shortest_distance_across_A": "The shortest distance between an atom of the substrate and one of the film.", "interface_dipole_eV": "How far joining raises the film's levels against the substrate's, from where a common vacuum level puts them."}, "search": ["the learned potential PET-MAD, with D3's dispersion, relaxed 30 placings of 3 pairs of endings, and has a work of separation of 2.94 J/m² for this one", "GdGaO₃ ends, before relaxing and in one cell of its face, in O₂, GdO at 0.8 Å, Ga₂O at 1.2 Å, Gd at 1.5 Å", "HfMo₂ ends, before relaxing and in one cell of its face, in Hf₂Mo₂, Mo₂ at 1.3 Å, Hf₂Mo₂ at 2.7 Å", "the potential has no spin, and was given Y in place of Gd"], "other_endings": ["in the same DFT with HfMo₂ ending in Mo, Hf₂Mo₂ at 1.3 Å, Mo₂ at 2.7 Å (the cut goes through a plane of Mo₂, and leaves it partly filled, with Mo), which ranks 0.36 J/m² behind: electron barrier 1.65 eV, hole barrier 4.18 eV, dipole +0.49 eV and work of separation 2.73 J/m², with a bare work function of 4.11 eV for HfMo₂ and Hf–O nearest across (its joined cell's furthest atom, of Ga, moved 0.63 Å)", "in the same DFT with HfMo₂ ending in Mo₂, Hf₂Mo₂ at 1.3 Å, Mo₂ at 2.7 Å, which ranks 0.49 J/m² behind: electron barrier 2.33 eV, hole barrier 3.50 eV, dipole −0.47 eV and work of separation 2.60 J/m², with a bare work function of 3.84 eV for HfMo₂ and Hf–O nearest across (its joined cell's furthest atom, of O, moved 1.10 Å; less sure, for the start of a reaction or of mixing)"], "bonding": "shortest distance across 2.06 Å (Mo–O, the film's atom first); contacts within 1.17 times their covalent radii and 0.7 Å of both atoms' shortest: Mo–O 5.0 per nm² at 2.06 Å, Hf–O 10.0 per nm² at 2.08–2.47 Å, Hf–Ga 2.5 per nm² at 2.71 Å, Mo–Gd 2.5 per nm² at 3.69 Å", "structure": {"cell_A": [[5.285, 0.0, 0.0], [0.0, 7.578, 0.0], [0.0, 0.0, 44.8]], "symbols": "O O Gd O Ga Ga O Gd O O O O Gd O Ga Ga O Gd O O O O Gd O Ga Ga O Gd O O O O Gd O Ga Ga O Gd O O O O Gd O Ga Ga O Gd O O O O Gd O Ga Ga O Gd O O O O Gd O Ga Ga O Gd O O Mo Mo Hf Hf Mo Mo Mo Mo Hf Hf Mo Mo Mo Mo Hf Hf Mo Mo Mo Mo Hf Hf Mo Mo Mo Mo Hf Hf Mo Mo", "substrate_atoms": 70, "positions_from_the_learned_potential_A": [[3.55, 3.64, 6.58], [3.55, 0.15, 6.58], [2.8, 5.69, 7.21], [0.56, 1.9, 7.19], [5.17, 0.13, 7.55], [5.17, 3.66, 7.54], [4.97, 5.68, 7.54], [2.69, 1.9, 7.67], [1.57, 4.18, 8.51], [1.57, 7.18, 8.51], [4.28, 3.39, 9.21], [4.28, 0.39, 9.21], [0.15, 5.68, 9.83], [2.08, 1.9, 9.98], [2.63, 0.02, 10.18], [2.63, 3.77, 10.18], [3.18, 5.68, 10.31], [5.2, 1.89, 10.59], [1.07, 4.2, 11.32], [1.07, 7.16, 11.32], [3.69, 3.4, 11.85], [3.69, 0.39, 11.85], [2.55, 5.68, 12.61], [0.53, 1.89, 12.79], [0.0, 0.0, 12.96], [0.0, 3.79, 12.96], [4.76, 5.68, 13.12], [2.73, 1.89, 13.31], [1.6, 4.18, 14.06], [1.6, 7.19, 14.06], [4.24, 3.4, 14.62], [4.24, 0.39, 14.62], [0.09, 5.68, 15.37], [2.12, 1.89, 15.56], [2.64, 0.0, 15.72], [2.64, 3.79, 15.72], [3.17, 5.68, 15.89], [5.2, 1.89, 16.07], [1.05, 4.18, 16.83], [1.05, 7.19, 16.83], [3.69, 3.4, 17.38], [3.69, 0.39, 17.38], [2.55, 5.68, 18.14], [0.53, 1.89, 18.32], [0.0, 0.0, 18.49], [0.0, 3.79, 18.49], [4.76, 5.68, 18.65], [2.73, 1.89, 18.83], [1.6, 4.18, 19.59], [1.6, 7.19, 19.59], [4.25, 3.36, 20.15], [4.28, 0.42, 20.18], [0.07, 5.7, 20.96], [2.1, 1.88, 21.06], [2.67, 0.03, 21.19], [2.63, 3.76, 21.15], [3.14, 5.69, 21.29], [5.22, 1.94, 21.65], [1.06, 4.09, 22.3], [1.19, 7.27, 22.42], [3.67, 3.39, 22.82], [3.77, 0.47, 22.91], [2.53, 5.58, 23.43], [0.48, 1.96, 24.07], [0.0, 7.47, 24.05], [5.13, 3.97, 24.06], [4.8, 5.71, 23.5], [2.73, 1.96, 24.2], [1.78, 3.93, 25.06], [2.97, 6.36, 25.44], [0.36, 5.47, 38.22], [3.01, 1.77, 38.22], [0.36, 2.69, 37.05], [3.0, 4.57, 37.05], [4.32, 7.41, 37.12], [1.68, 7.41, 37.13], [3.0, 1.75, 35.77], [0.36, 5.5, 35.77], [2.99, 6.47, 34.45], [0.35, 0.78, 34.45], [1.67, 3.62, 34.43], [4.32, 3.62, 34.43], [0.35, 5.52, 33.13], [2.99, 1.73, 33.13], [0.35, 2.68, 31.8], [2.99, 4.57, 31.8], [4.32, 7.41, 31.8], [1.67, 7.41, 31.8], [3.0, 1.74, 30.47], [0.35, 5.5, 30.49], [2.98, 6.47, 29.2], [0.36, 0.8, 29.16], [1.69, 3.59, 29.09], [4.33, 3.59, 29.12], [0.37, 5.56, 27.87], [2.99, 1.68, 27.71], [0.37, 2.66, 26.42], [3.05, 4.55, 26.56], [4.31, 7.39, 26.62], [1.55, 7.36, 26.57]], "relaxed_positions_A": [[3.55, 3.64, 6.58], [3.55, 0.15, 6.58], [2.8, 5.69, 7.21], [0.56, 1.9, 7.19], [5.17, 0.13, 7.55], [5.17, 3.66, 7.54], [4.97, 5.68, 7.54], [2.69, 1.9, 7.67], [1.57, 4.18, 8.51], [1.57, 7.18, 8.51], [4.28, 3.39, 9.21], [4.28, 0.39, 9.21], [0.15, 5.68, 9.83], [2.08, 1.9, 9.98], [2.63, 0.02, 10.18], [2.63, 3.77, 10.18], [3.18, 5.68, 10.31], [5.2, 1.89, 10.59], [1.07, 4.2, 11.32], [1.07, 7.16, 11.32], [3.69, 3.4, 11.85], [3.69, 0.39, 11.85], [2.55, 5.68, 12.61], [0.53, 1.89, 12.79], [0.0, 0.0, 12.96], [0.0, 3.79, 12.96], [4.76, 5.68, 13.12], [2.73, 1.89, 13.31], [1.6, 4.18, 14.06], [1.6, 7.19, 14.06], [4.24, 3.4, 14.62], [4.24, 0.39, 14.62], [0.09, 5.68, 15.37], [2.12, 1.89, 15.56], [2.64, 0.0, 15.72], [2.64, 3.79, 15.72], [3.17, 5.68, 15.89], [5.2, 1.89, 16.07], [1.05, 4.18, 16.83], [1.05, 7.19, 16.83], [3.69, 3.4, 17.38], [3.69, 0.39, 17.38], [2.55, 5.68, 18.14], [0.53, 1.89, 18.32], [0.0, 0.0, 18.49], [0.0, 3.79, 18.49], [4.76, 5.68, 18.65], [2.73, 1.89, 18.83], [1.6, 4.18, 19.59], [1.6, 7.19, 19.59], [4.26, 3.39, 20.15], [4.28, 0.42, 20.18], [0.08, 5.69, 20.99], [2.15, 1.88, 21.11], [2.69, 0.02, 21.2], [2.64, 3.77, 21.15], [3.13, 5.7, 21.29], [5.23, 1.96, 21.7], [1.11, 4.06, 22.27], [1.19, 7.31, 22.46], [3.68, 3.42, 22.86], [3.77, 0.42, 22.94], [2.48, 5.56, 23.45], [0.39, 1.97, 24.12], [-0.03, 7.46, 24.1], [5.0, 3.99, 24.28], [4.85, 5.67, 23.54], [2.64, 1.95, 24.15], [1.69, 3.92, 25.11], [2.94, 6.33, 25.49], [0.33, 5.45, 38.32], [2.97, 1.74, 38.32], [0.32, 2.66, 37.15], [2.97, 4.54, 37.15], [4.28, 7.39, 37.22], [1.64, 7.39, 37.23], [2.96, 1.73, 35.87], [0.32, 5.47, 35.87], [2.96, 6.44, 34.55], [0.32, 0.76, 34.55], [1.64, 3.6, 34.53], [4.28, 3.6, 34.53], [0.32, 5.49, 33.23], [2.96, 1.7, 33.23], [0.32, 2.65, 31.9], [2.96, 4.55, 31.9], [4.28, 7.39, 31.9], [1.64, 7.39, 31.9], [2.96, 1.71, 30.55], [0.31, 5.48, 30.58], [2.95, 6.44, 29.26], [0.31, 0.76, 29.24], [1.63, 3.57, 29.17], [4.29, 3.56, 29.18], [0.31, 5.51, 27.93], [2.95, 1.62, 27.81], [0.33, 2.58, 26.51], [2.97, 4.52, 26.63], [4.28, 7.31, 26.7], [1.57, 7.33, 26.67]], "largest_force_eV_per_A": 0.039}, "notes_on_the_results": {"warnings": ["The joined cell has rearranged, moving an atom of O in GdGaO₃ by 1.6 Å, and another search could end elsewhere.", "The crystals have begun to react or mix, and the values include that. These atoms have lost at least half of their shortest bonds to their own crystal, and are bonded to the other: 1 O of GdGaO₃ (from Ga to Mo)."]}, "run_times": ["structure search with the learned potential PET-MAD and D3 (100 atoms): 330 s on 16 vCPUs (AMD EPYC).", "r²SCAN+rVV10 potentials and edges of a bulk crystal in our DFT code (20 atoms): 6 s on 16 vCPUs (AMD EPYC).", "HSE06 band edges of a bulk crystal in our DFT code (20 atoms): 21 s on 60 vCPUs (AMD EPYC).", "r²SCAN+rVV10 relaxation of a slab in our DFT code, 5 runs (70 to 100 atoms): 179 to 3,661 s each on 16 vCPUs (AMD EPYC, Intel Xeon).", "r²SCAN+rVV10 single point of a slab in our DFT code, 4 runs (70 to 100 atoms): 157 to 1,520 s each on 16 vCPUs (AMD EPYC, Intel Xeon).", "r²SCAN+rVV10 relaxation of a slab in our DFT code, 3 runs (30 atoms): 57 to 186 s each on 16 vCPUs (AMD EPYC, Intel Xeon).", "r²SCAN+rVV10 single point of a slab in our DFT code, 3 runs (30 atoms): 26 to 68 s each on 16 vCPUs (AMD EPYC, Intel Xeon)."]}